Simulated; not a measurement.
{"formula": "ScMnGa2", "space_group": "Cmcm", "property": "magnetic ground state among collinear orders", "method": {"name": "r²SCAN", "program": "dft", "known_error": "On metals of V to Ni other than oxides and halides in our tests, it told rightly whether a magnet has a net moment or is an antiferromagnet in 82 of 96, made strong magnets' net moments 14% too large on average, and gave moments to 13 of 22 that have no magnetic order. Its competing phases and elements may have used any of our builds. Put on one zero, their energies agreed within 0.13 meV per atom in nine of ten, but about one magnetic run in fifty ended in another state."}, "notes": ["The moments are spins alone, and a site's is that within a sphere whose radius is about 0.4 of its atom's shortest bond.", "Moments that are too large can reverse the polarisation's sign, as they do in iron.", "In our tests r²SCAN made most magnetic metals' net moments too large, a few by over half. A weak moment can be several times too large, and even a large one may not be real."], "caution": "Some of these results are doubtful; see the notes after them.", "structure": {"cell": {"a": 4.193, "b": 10.255, "c": 6.29}, "sites": [["Sc", "4c", 0, 0.0748, 0.25], ["Mn", "4c", 0, 0.7919, 0.25], ["Ga", "8f", 0, 0.3759, 0.0507]], "relaxed_in": "r²SCAN", "starting_structure": "a guess, made by putting other elements into another crystal's structure, and relaxing or resizing it with learned potentials"}, "values": {"magnetic_order": "ferromagnetic", "kind_of_order_is_decided_in_this_method": true, "net_moment_μB_per_formula_unit": 3.18, "magnetisation_T": 0.55, "site_moments_μB": {"Sc": -0.19, "Mn": 3.51, "Ga": -0.05}, "spin_polarisation_at_fermi_level_percent": -36, "list_of_orders": [{"order": "parallel spins", "energy_meV_per_magnetic_atom": 0}, {"order": "spins opposed in half of the Mn–Mn pairs at 3.88 Å, half at 5.30 Å and none at 5.54 Å", "energy_meV_per_magnetic_atom": 40}, {"order": "spins opposed in 1/4 of the Mn–Mn pairs at 3.88 Å, 1/4 at 5.30 Å and 1/4 at 5.54 Å", "energy_meV_per_magnetic_atom": 52}, {"order": "spins opposed in none of the Mn–Mn pairs at 3.88 Å, all at 5.30 Å and all at 5.54 Å", "energy_meV_per_magnetic_atom": 62}, {"order": "spins opposed in all of the Mn–Mn pairs at 3.88 Å, all at 5.30 Å and none at 5.54 Å", "energy_meV_per_magnetic_atom": 113}]}, "ground_state": {"method": "r²SCAN", "program": "dft", "energy_above_hull_meV_per_atom": 3}, "notes_on_the_results": {"notes": ["By their coarse meshes of k-points, the list's energies can be several meV off.", "The polarisation is averaged over about 0.1 eV, and is negative since it favours the minority spin.", "This is the lowest state found from ten collinear starts. The list's distances and energies, per Mn, are from rougher runs with fewer k-points, on the structure relaxed from parallel spins. With the two compared states relaxed and with the full k-points, the best other state lies 30 meV per Mn higher. The list leaves out further states, from +66 up."]}}